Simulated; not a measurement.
{"series": "Adsorption of NH2 on rutile SnO₂(110)", "what_changes": "how the surface is ended", "about": "These values are gathered from the members' own records, and the series may have further members that aren't given here. A pair of members is compared in the methods that have both. The methods disagree on it if two put it in opposite orders, each by more than any stated margin, and it's otherwise too close to tell if one is within that margin. Signs are counted likewise. A percentage is null where the mean size is within the margin. Agreement between methods doesn't show that they're right.", "quantities": [{"quantity": "adsorption energy, in eV", "methods_and_checks": ["Plane-wave PAW DFT, with one adsorbate in a periodic slab's cell. A learned potential proposed the poses, r²SCAN+rVV10 relaxed the best, and the other functionals took its lowest structure, which they relaxed again on metals and left as it was elsewhere, so another form may be lower in them. Each value is for the lowest structure found in which the adsorbate stays whole, counted from the clean slab and the free adsorbate, and is negative for binding. A member that reacted in every start, or in effect in its lowest structure, is missing. Reactions weren't searched for and no barrier was calculated, so a member with no remark on a lower product may be only metastable too. Members can also differ in their cell, as each one's coverage shows, and unlike surfaces in their slab's thickness and in how fully they're ended."], "members": [{"member": "bare rutile SnO₂(110)", "note": "0.8 per nm²; N bonded to the surface's Sn at 2.19 Å, hydrogen-bonded; its class is unchecked against measurements", "r²SCAN+rVV10": -1.7, "rev-vdW-DF2": -1.51, "RPBE-D3": -1.31, "HSE06-D3": -1.63, "ωB97M-V": -1.69}, {"member": "fluorinated rutile SnO₂(110), with 4.7 terminal F and 4.7 bridging F per nm²", "note": "0.8 per nm²; N bonded to the surface's Sn at 2.24 Å, hydrogen-bonded; its class is unchecked against measurements", "r²SCAN+rVV10": -0.93, "rev-vdW-DF2": -0.8, "RPBE-D3": -0.57, "HSE06-D3": -0.83, "ωB97M-V": -0.87}, {"member": "hydroxylated rutile SnO₂(110), with 4.7 terminal OH and 4.7 bridging OH per nm²", "note": "0.8 per nm²; hydrogen-bonded; the search also met a lower product of a reaction, at -0.60 eV in r²SCAN+rVV10; that product may have a partly filled band, so its energy may depend more than usual on the coverage; its class is unchecked against measurements; its own record has a doubt", "r²SCAN+rVV10": -0.46, "rev-vdW-DF2": -0.47, "RPBE-D3": -0.4, "HSE06-D3": -0.42, "ωB97M-V": -0.38}], "agreement": {"margin": 0.05, "all methods": {"on_each_member's_sign": {"agree": 3, "disagree": 0}, "on_each_pair's_order": {"agree": 3, "disagree": 0}}, "rev-vdW-DF2 against r²SCAN+rVV10": {"on_each_member's_sign": {"agree": 3, "disagree": 0}, "on_each_pair's_order": {"agree": 3, "disagree": 0}, "mean_difference": 0.103, "mean_absolute_difference_as_percent_of_the_mean_size": 10.7, "mean_absolute_difference_in_changes_between_members_as_percent_of_their_mean_size": 16.1}, "RPBE-D3 against r²SCAN+rVV10": {"on_each_member's_sign": {"agree": 3, "disagree": 0}, "on_each_pair's_order": {"agree": 3, "disagree": 0}, "mean_difference": 0.27, "mean_absolute_difference_as_percent_of_the_mean_size": 26.2, "mean_absolute_difference_in_changes_between_members_as_percent_of_their_mean_size": 26.6}, "HSE06-D3 against r²SCAN+rVV10": {"on_each_member's_sign": {"agree": 3, "disagree": 0}, "on_each_pair's_order": {"agree": 3, "disagree": 0}, "mean_difference": 0.07, "mean_absolute_difference_as_percent_of_the_mean_size": 6.8, "mean_absolute_difference_in_changes_between_members_as_percent_of_their_mean_size": 4.8}, "ωB97M-V against r²SCAN+rVV10": {"on_each_member's_sign": {"agree": 3, "disagree": 0}, "on_each_pair's_order": {"agree": 3, "disagree": 0}, "mean_difference": 0.05, "mean_absolute_difference_as_percent_of_the_mean_size": 4.9, "mean_absolute_difference_in_changes_between_members_as_percent_of_their_mean_size": 5.6}}}]}